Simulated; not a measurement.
{"reaction": "MoOF4 + SiH2Cl2 → Mo(SiH2ClO)ClF4", "what": "Addition in the gas: the Si–Cl bond of SiH2Cl2 adds across Mo=O, with Cl going to Mo.", "about": "One reaction of two uncharged molecules in the gas. The first is a precursor for atomic layer or chemical vapour deposition, a fragment of one or the product of its earlier exchanges, and the other a co-reactant, etchant, by-product or radical that it may meet. Such reactions run where doses overlap, and are only analogues of those on a surface. The reaction was listed by rule, so the same pair may react faster in another way, and its molecules may never have been made. Each is taken as a monomer, though some, such as BH3 and many of Al's, dimerise. Formulas show which atoms are joined, and no multiple bonds.", "method": {"program": "PySCF 2.15.1, in Gaussian basis sets with density fitting. Elements beyond Kr have scalar-relativistic core potentials, and lighter ones no relativity.", "search": "The learned potential OrbMol-v2 searched each molecule's shapes, conformers and spins. It sought the path from random guesses with the bonds half made, and by drawing the free molecules together, and followed each saddle down on both sides. Isomers of one complex are taken to interconvert freely.", "structures": "The lowest few forms of each molecule and the lowest path's saddles were relaxed in ωB97X-D3(BJ), in def2-TZVP with def2-SVP on C and H. So were that path's intermediates, and the reactants' complex and the deepest one where the potential binds them by over 34 kJ/mol, in one whole spin. That functional also gave the harmonic vibrations (by finite differences), the dipoles, the Mayer bond orders and the Hirshfeld charges, whose free atoms are spherical, spin-restricted Hartree–Fock ones.", "energies": "Single points on those structures in def2-TZVPD, with no counterpoise correction. ωB97M-V is the main method, and each molecule has the spin that is lowest in it. Open shells are unrestricted, and so is a singlet saddle, pair's complex or molecule with a partly filled d shell, where ωB97X-D3(BJ) finds that lower. Those states were tested for stability only in that functional, from which the others start. The d⁰ molecules of Cr, Ru and Os were tested too, unless a doubt says otherwise, but are taken as open shells only where all four functionals prefer that by 8 kJ/mol or more, since exact exchange favours it. Other singlet molecules are restricted and untested. r²SCAN has no exact exchange, and usually puts barriers too low. Spin–orbit coupling is left out, but for the levels of free O, OH and halogen atoms, which are from separate first-order PBE0 runs in our DFT code.", "CCSD(T)": "On restricted Hartree–Fock orbitals with a frozen core, in def2-TZVPP, plus MP2's change on going to def2-QZVPP. It isn't extrapolated to a complete basis. Transition metals' outer s and p shells, and the d shells of Ga to Br and In to I, are correlated in these valence bases with no counterpoise correction, which overbinds their saddles and complexes (by up to 26 kJ/mol, or 39%, in a few tests in MP2).", "thermal_terms": "Ideal gases at 1 bar, of rigid rotors with unscaled harmonic vibrations, each in one conformer. The entropy of modes under about 100 cm⁻¹ is damped by Grimme's formula. All the methods share these terms.", "rates": "Transition-state theory from the free reactants over each saddle, with Eckart's tunnelling. That is in series with their meeting, as hard spheres 5 Å across, and with the products' parting, by detailed balance with such a meeting (or for a single product, with its falling apart at kT/h). They're forward rates, in the limit of high pressure, with any complex in a steady state. An error of 10 kJ/mol changes one eightfold at 300 °C. The shared entropies' error can be tenfold too, and isn't in the spread."}, "known_errors": ["Against measurements on small molecules, ωB97M-V missed three of our five marks. Its reaction enthalpies are off by 7 kJ/mol on average (8%) in 27 cases with no transition metal, which passed, and by 20 (24%) in 14 with one, which missed. Its 16 rates of abstraction are off threefold on average, which passed. Its 12 other rates are off twentyfold, and their changes between like cases by 106%, which missed. The worst are its only two of transition metals: Ti(NMe2)4 with NH3 is ten million times too slow, for no known reason, and Fe(CO)4 with H2, which changes spin, 20,000 times too fast. Its 20 activation energies are off by 7 kJ/mol (42%), which missed. In that order CCSD(T), which lacks that Ti case, is off by 6%, 16%, elevenfold, eightfold and 21%. Four more cases have no calculated rate. Nearly all the rates are of silanes and germanes, and none is of Mo, W, Ru, Rh or Ir, nor of an exchange between centres, a silylation, an addition to an oxo or a transfer of O.", "In 47 random cases with a rate, most of them small, a separate search from other random starts gave one over ten times higher in 1 (2%), by 300,000 times, and over ten times lower in 2.", "DFT refines only the potential's lowest saddle for a stage, unless that fails. "], "molecules": {"MoOF4": {"spin": "singlet", "charges_e": ["Mo +1.13"], "dipole_D": 0.24, "symmetry_number": 4}, "SiH2Cl2": {"spin": "singlet", "reacting_bonds": ["Si–Cl 2.04 Å, order 1.18"], "charges_e": ["Si +0.35"], "dipole_D": 1.23, "symmetry_number": 2}, "Mo(SiH2ClO)ClF4": {"spin": "singlet", "reacting_bonds": ["Mo–Cl 2.29 Å, order 1.12", "Si–O 1.67 Å, order 0.93"], "charges_e": ["Mo +1.05", "Si +0.43"], "dipole_D": 3.69, "symmetry_number": 1}}, "the_parted_bond_in_the_product": "Si–Cl 3.46 Å, order 0.00", "reaction_enthalpy_at_298_K_kJ_mol": {"ωB97M-V": 39.8, "PW6B95-D3(BJ)": 25.2, "PBE0-D3(BJ)": 27.9, "r²SCAN-D4": 7.3, "CCSD(T)": 48.1, "range": "40.8 kJ/mol, 138% of their mean size", "signs": "agree"}, "of_which_zero_point_kJ_mol": 3.9, "reaction_entropy_at_298_K_J_mol_K": -153.9, "ωB97M-V_reaction_free_energy_at_1_bar_kJ_mol": {"100 °C": 98.2, "200 °C": 114.8, "300 °C": 131.3, "400 °C": 147.8}, "paths": [{"whole_spin": "singlet", "tries": 192, "path": "The lowest found. A lower one may exist.", "stages": [{"saddle_between": "the reactants' complex and the product, by descents in DFT", "imaginary_mode_cm-1": "178i", "enthalpy_over_the_free_reactants_at_298_K_kJ_mol": {"ωB97M-V": 117.2, "PW6B95-D3(BJ)": 104.3, "PBE0-D3(BJ)": 106.1, "r²SCAN-D4": 93.8, "CCSD(T)": 123.9, "range": "30.1 kJ/mol, 28% of their mean size", "signs": "agree"}, "of_which_zero_point_kJ_mol": 4.2, "entropy_at_298_K_J_mol_K": -173.8, "parting": ["Si–Cl 2.40 Å, order 0.56"], "forming": ["Mo–Cl 2.46 Å, order 0.71", "Si–O 1.86 Å, order 0.61"], "charge_on_the_first_reactants_atoms_e": -0.01, "structure_Å": "Mo 0.00 0.00 0.00; F -1.32 -0.96 -0.79; F -1.06 1.48 -0.15; F 1.07 -1.48 -0.13; F 0.94 0.67 -1.43; O -0.27 -0.17 1.71; Cl 1.77 1.28 1.13; Si 0.61 0.63 3.12; H -0.19 1.86 3.20; H 0.12 -0.49 3.95; Cl 2.40 0.92 4.13"}]}], "rates": {"°C": [100, 200, 300, 400], "log10_rate_constant_cm3_per_molecule_and_s": {"ωB97M-V": [-31.9, -28.3, -25.9, -24.2], "PW6B95-D3(BJ)": [-30.1, -26.9, -24.8, -23.2], "PBE0-D3(BJ)": [-30.4, -27.1, -24.9, -23.4], "r²SCAN-D4": [-28.7, -25.7, -23.8, -22.4], "CCSD(T)": [-32.9, -29.1, -26.5, -24.8], "range": [4.2, 3.4, 2.7, 2.4]}, "ωB97M-V_log10_chance_per_collision": [-22.4, -18.8, -16.5, -14.8], "ωB97M-V_limited_at_300_°C_by": "a saddle", "ωB97M-V_tunnelling_factor_at_the_highest_saddle": [1.0, 1.0, 1.0, 1.0]}, "doubts": ["A single product has to lose its energy in collisions, so at a reactor's low pressure the rate can be far lower, or the product may fall apart in another way."], "run_times": ["search over shapes, conformers and spins, with the learned potential OrbMol-v2, 3 runs (5 to 11 atoms): 13 to 54 s each on 4 vCPUs (AMD EPYC, Intel Xeon).", "ωB97X-D3(BJ) relaxations and vibrations, and single points in four functionals, in PySCF (6 atoms): 175 s on 8 vCPUs (AMD EPYC).", "ωB97X-D3(BJ) relaxations and vibrations, and single points in four functionals, in PySCF (5 atoms): 66 s on 4 vCPUs (AMD EPYC).", "ωB97X-D3(BJ) relaxations and vibrations, and single points in four functionals, in PySCF (11 atoms): 1,661 s on 16 vCPUs (AMD EPYC).", "search for a reaction's path, with the learned potential OrbMol-v2, 2 runs (11 atoms): 206 to 547 s each on 16 vCPUs (AMD EPYC).", "ωB97X-D3(BJ) saddle search and vibrations, and single points in four functionals, in PySCF (11 atoms): 1,777 s on 16 vCPUs (AMD EPYC).", "CCSD(T) in a triple-zeta basis, and MP2 in that and a quadruple-zeta one, in PySCF, 2 runs (11 atoms): 2,874 to 3,831 s each on 32 vCPUs (AMD EPYC, Intel Xeon).", "CCSD(T) in a triple-zeta basis, and MP2 in that and a quadruple-zeta one, in PySCF (6 atoms): 485 s on 8 vCPUs (AMD EPYC).", "CCSD(T) in a triple-zeta basis, and MP2 in that and a quadruple-zeta one, in PySCF (5 atoms): 63 s on 4 vCPUs (AMD EPYC)."]}